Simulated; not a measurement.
{"formula": "RbLiCmO3", "space_group": "Cmcm", "property": "Bader charges", "method": {"name": "r²SCAN, with Bader's analysis of the density", "program": "our DFT code", "known_error": "In our tests on over 100 crystals, our DFT code's and VASP's mean charges of an element differed by 0.01 e in the median, and by about 0.3 e at most, in perchlorates, where our DFT code's match a calculation with all the electrons."}, "notes": ["Sites are numbered by element in the order of the structure's list, and are given only where an element's atoms differ by 0.05 e or more.", "A Bader charge is not an oxidation state: in a salt it's usually smaller, and in an alloy it also counts how the atoms share the space.", "Our own script averages the atoms' charges, and gives any maximum of the density on a bond between two like atoms of a non-metal or metalloid to those atoms.", "Electrons between the atoms, as in an electride, count as an atom's unless the density has a maximum there.", "The values leave out spin–orbit coupling.", "The remaining notes are on the crystal's structure and ground state.", "Nearly all the compounds of Cm from which the hull is built are copies of like elements' compounds, so a missing competing phase is likelier than usual.", "A partly filled 5f shell has several states in r²SCAN, and a calculation can end in one that is up to 0.1 eV per atom above the lowest, with another gap and another ranking of the magnetic orders.", "The ground state's moments on curium are the spins alone, without the orbital moments that spin–orbit coupling brings. The real moments on curium, and their order, may be quite different, or they may vanish.", "r²SCAN can choose the wrong magnetic order in a metal."], "caution": "The crystal's structure or ground state is in some doubt; see the notes after the results.", "structure": {"cell": {"a": 3.526, "b": 12.184, "c": 8.982}, "sites": [["Rb", "4c", 0, 0.2666, 0.25], ["Li", "4c", 0, 0.5422, 0.25], ["Cm", "4a", 0, 0, 0], ["O", "4c", 0, 0.9665, 0.25], ["O", "8f", 0, 0.393, 0.5559]], "relaxed_in": "r²SCAN", "starting_structure": "a guess, made by putting other elements into another crystal's structure, with its cell estimated from like compounds, by learned potentials and a fit to DFT's volumes"}, "values": {"mean_charges_e": {"Rb": 0.84, "Li": 0.87, "Cm": 2.19, "O": -1.3}, "charges_of_unlike_sites_e": {"O1": -1.38, "O2": -1.26}, "mean_basin_volumes_Å3": {"Rb": 25.7, "Li": 2.9, "Cm": 16.6, "O": 17.1}}, "ground_state": {"method": "r²SCAN", "program": "our DFT code", "energy_above_hull_meV_per_atom": 0, "magnetic_order": "ferromagnetic", "kind_of_order_is_decided_in_this_method": false}, "notes_on_the_results": {"notes": ["The remaining notes are on the crystal's structure and ground state.", "The magnetic order is undecided, since an order that lay near or below parallel spins in rougher runs has no final run on this structure.", "The gap depends on the magnetic order: on the k-points of the final runs in r²SCAN, an order with opposed spins at +7.0 meV per Cm has a gap of about 0.4 eV, where the given order has none.", "A distortion to a lower symmetry strains the crystal by up to 1.3% and shifts atoms by up to 0.08 Å, which is averaged out in the structure that is given.", "r²SCAN puts the filled 5f levels of curium too high and the empty ones too low, which can close a gap, and then makes its magnetic order unreliable. Such salts are usually insulators, so the real crystal may well have a gap."]}, "run_times": {"this_property": ["Our DFT code, r²SCAN single point with Bader charges (24 atoms, 240 k-points, spin-polarised): 2.2 min on 16 vCPUs (Intel Xeon)."]}}